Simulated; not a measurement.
{"formula": "Zr2O(AsO4)2", "space_group": "Cmce", "property": "effective masses", "method": {"name": "r²SCAN without spin–orbit coupling or phonons, as the bare bands' conductivity masses, averaged over each edge's carriers at 300 K", "program": "The DFT code and BoltzTraP2 26.3.1", "known_error": "We have no test on bands as narrow as its holes', whose masses depend strongly on the functional, and whose real carriers often hop as small polarons, while in our tests the electrons' masses of 12 semiconductors were 8% off HSE06's."}, "notes": ["A carrier's mass is the harmonic mean over directions.", "The distance to the next band is the least at one k-point, among the states within 0.1 eV of the edge.", "The remaining notes are on the crystal's structure and ground state.", "The gap in r²SCAN is typically 20 to 30% too narrow, by our tests."], "values": {"electron_mass_mₑ": 1.4, "electron_masses_by_direction_mₑ": {"along a": 1.0, "along b": 1.2, "along c": 3.5}, "electron_density_of_states_mass_mₑ": 1.7, "effective_density_of_conduction_states_at_300_K_per_cm3": 5.7e+19, "conduction_bottom_at": "Γ", "distance_to_the_next_conduction_band_eV": 0.0, "hole_mass_mₑ": 3.9, "hole_masses_by_direction_mₑ": {"along b": 2.9, "along a": 3.0, "along c": 12}, "hole_density_of_states_mass_mₑ": 5.8, "effective_density_of_valence_states_at_300_K_per_cm3": 3.5e+20, "valence_top_at": "Γ", "distance_to_the_next_valence_band_eV": 0.0}, "structure": {"cell": {"a": 6.774, "b": 8.989, "c": 12.305}, "sites": [["Zr", "8f", 0, 0.2017, 0.0574], ["As", "8f", 0, 0.1012, 0.3503], ["O", "4a", 0, 0, 0], ["O", "8f", 0, 0.0777, 0.6198], ["O", "8f", 0, 0.1259, 0.2173], ["O", "16g", 0.1808, 0.1968, 0.4174]], "relaxed_in": "r²SCAN", "starting_structure": "a guess, made by putting other elements into another crystal's structure, and relaxing or resizing it with learned potentials"}, "ground_state": {"method": "r²SCAN", "program": "dft", "energy_above_hull_meV_per_atom": 8, "magnetic_order": "none"}, "notes_on_the_results": {"notes": ["The remaining notes are on the crystal's structure and ground state.", "The crystal lies 8 meV per atom above another structure of this formula, one built by analogy with a form of Zr₂P₂O₉, in space group C2/m."]}, "run_times": {"this_property": ["r²SCAN single point with band energies, 5 runs (26 atoms, 32 k-points): from 8 s (bands at 32 k-points) to 35 s (bands at 320 k-points) on 16 vCPUs (AMD EPYC), summing to 2.1 min.", "r²SCAN single point with band energies, 2 runs (26 atoms, 32 k-points): 15 s (bands at 1 k-point) and 17 s (bands at 14 k-points) on 4 vCPUs (AMD EPYC).", "BoltzTraP2, band interpolation and Boltzmann transport (26 atoms, 13 bands, 459 irreducible k-points): 21 s on 4 vCPUs (AMD EPYC).", "Together these used 38 vCPU-minutes."]}}